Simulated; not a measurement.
{"formula": "Cm(OH)2F", "space_group": "P2_1/m", "property": "effective masses", "method": {"name": "r²SCAN without spin–orbit coupling or phonons, as the bare bands' conductivity masses, averaged over each edge's carriers at 300 K", "program": "The DFT code and BoltzTraP2 26.3.1"}, "notes": ["A carrier's mass is the harmonic mean over directions.", "The distance to the next band is the least at one k-point, among the states within 0.1 eV of the edge.", "The masses are averaged over magnetic domains.", "The moments are held in their order, which a real crystal may have lost at 300 K. Another order, even of nearly the same energy, can halve or double a heavy mass.", "Values are capped at 50 mₑ. A heavier mass is only rough, and the interpolation's noise can make it far too light.", "In reality an actinide's 5f bands are much changed by spin–orbit coupling and by correlation, which are left out, so the figures for any edge that is made of them are only a rough guide.", "The remaining notes are on the crystal's structure and ground state.", "Nearly all the compounds of Cm from which the hull is built are copies of like elements' compounds, so a missing competing phase is likelier than usual.", "The gap in r²SCAN is typically 20 to 30% too narrow, by our tests.", "With spin–orbit coupling a gap in r²SCAN is usually too narrow, so it needn't be nearer the real one than the gap without.", "r²SCAN can choose the wrong magnetic order, or give one to a crystal that really has none."], "caution": "Some of these results are doubtful; see the notes after them.", "values": {"electron_mass_mₑ": 0.56, "electron_masses_by_direction_mₑ": {"along b": 0.52, "at 14° from the normal to the ab plane": 0.55, "at 14° from a": 0.6}, "electron_density_of_states_mass_mₑ": 0.54, "effective_density_of_conduction_states_at_300_K_per_cm3": 1e+19, "distance_to_the_next_conduction_band_of_its_spin_eV": 0.65, "hole_mass_mₑ": 12, "hole_masses_by_direction_mₑ": {"along c": 8.0, "along b": 8.7, "normal to the bc plane": "over 50"}, "hole_density_of_states_mass_mₑ": 12, "effective_density_of_valence_states_at_300_K_per_cm3": 1e+21, "distance_to_the_next_valence_band_of_its_spin_eV": 0.04}, "structure": {"cell": {"a": 6.23, "b": 3.723, "c": 6.342, "beta": 120.19}, "sites": [["Cm", "2e", 0.1597, 0.25, 0.3267], ["O", "2e", 0.109, 0.25, 0.9187], ["O", "2e", 0.8062, 0.25, 0.3937], ["H", "2e", 0.2487, 0.25, 0.8933], ["H", "2e", 0.6386, 0.25, 0.2585], ["F", "2e", 0.5776, 0.25, 0.6812]], "relaxed_in": "r²SCAN", "starting_structure": "a guess, made by putting other elements into another crystal's structure, with its cell estimated from like compounds, by learned potentials and a fit to DFT's volumes"}, "ground_state": {"method": "r²SCAN", "program": "dft", "energy_above_hull_meV_per_atom": 0, "magnetic_order": "antiferromagnetic"}, "notes_on_the_results": {"notes": ["Holes: 7.97 mₑ along c, 8.70 along b and 91 normal to the bc plane, with a harmonic mean of 11.9. Their density-of-states mass, with all bands and valleys, is 11.7 mₑ. At the edge's own wavevector, the next band of its spin lies 0.09 eV lower. Among the states within 0.1 eV of the edge, that vertical distance falls to about 0.04 eV.", "The magnetic cell is twice as large as the crystal's primitive cell. That folds the bands, so the next band can be the same one, brought from another wavevector."], "on_the_method": {"known_error": "We have no test on magnets or on bands as narrow as its holes', whose masses depend strongly on the functional, and whose real carriers often hop as small polarons."}}, "run_times": {"this_property": ["r²SCAN single point with band energies, 5 runs (24 atoms, 144 k-points, spin-polarised): from 45 s to 1.7 min (both of those: bands at 320 k-points) on 16 vCPUs, summing to 5.8 min.", "BoltzTraP2, band interpolation and Boltzmann transport (24 atoms, 24 bands, 620 irreducible k-points): 15 s on 4 vCPUs (Intel Xeon).", "Together these used 93 vCPU-minutes."]}}